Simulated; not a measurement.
{"series": "Adsorption of oxidants on TiN(111), with a full layer of F in the places of the next N", "what_changes": "the oxidant", "about": "These values are gathered from the members' own records, and the series may have further members that aren't given here. A pair of members is compared in the methods that have both. The methods disagree on it if two put it in opposite orders, each by more than any stated margin, and it's otherwise too close to tell if one is within that margin. Signs are counted likewise. A percentage is null where the mean size is within the margin. Agreement between methods doesn't show that they're right.", "quantities": [{"quantity": "adsorption energy, in eV", "methods_and_checks": ["Plane-wave PAW DFT, with one adsorbate in a periodic slab's cell. A learned potential proposed the poses, r²SCAN+rVV10 relaxed the best, and the other functionals took its lowest structure, which they relaxed again on metals and left as it was elsewhere, so another form may be lower in them. Each value is for the lowest structure found in which the adsorbate stays whole, counted from the clean slab and the free adsorbate, and is negative for binding. A member that reacted in every start, or in effect in its lowest structure, is missing. Reactions weren't searched for and no barrier was calculated, so a member with no remark on a lower product may be only metastable too. Members can also differ in their cell, as each one's coverage shows, and unlike surfaces in their slab's thickness and in how fully they're ended."], "members": [{"member": "H2O", "note": "1.1 per nm²; no bond to the surface; its class is unchecked against measurements", "r²SCAN+rVV10": -0.15, "rev-vdW-DF2": -0.11, "vdW-DF2": -0.14}, {"member": "O2", "note": "1.1 per nm²; O bonded to the surface's Ti at 2.03 Å, with 4 Ti–F bonds of the slab opened; its class is unchecked against measurements", "r²SCAN+rVV10": -2.47, "rev-vdW-DF2": -2.06, "vdW-DF2": -2.13, "RPBE": -1.14}, {"member": "O3", "note": "1.1 per nm²; O bonded to the surface's Ti at 2.03 Å, with 3 Ti–F bonds of the slab opened; the search also met a lower product of a reaction, at -7.81 eV in r²SCAN+rVV10; its class is unchecked against measurements", "r²SCAN+rVV10": -3.06, "rev-vdW-DF2": -2.23, "vdW-DF2": -2.45}], "agreement": {"margin": 0.05, "all methods": {"on_each_member's_sign": {"agree": 3, "disagree": 0}, "on_each_pair's_order": {"agree": 3, "disagree": 0}}, "rev-vdW-DF2 against r²SCAN+rVV10": {"on_each_member's_sign": {"agree": 3, "disagree": 0}, "on_each_pair's_order": {"agree": 3, "disagree": 0}, "mean_difference": 0.427, "mean_absolute_difference_as_percent_of_the_mean_size": 22.5, "mean_absolute_difference_in_changes_between_members_as_percent_of_their_mean_size": 27.1}, "vdW-DF2 against r²SCAN+rVV10": {"on_each_member's_sign": {"agree": 3, "disagree": 0}, "on_each_pair's_order": {"agree": 3, "disagree": 0}, "mean_difference": 0.32, "mean_absolute_difference_as_percent_of_the_mean_size": 16.9, "mean_absolute_difference_in_changes_between_members_as_percent_of_their_mean_size": 20.6}}}]}